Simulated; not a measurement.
{"material": "R-3m LaCuO₂(01-12) on F-43m InAs(100)", "family": "junctions of semiconductors and insulators", "design": {"substrate": "InAs", "film": "LaCuO2", "fit": 1}, "method": "One abrupt interface between two stoichiometric slabs in vacuum, at 0 K, with the film strained to the substrate. Indices are on the axes of each space group's standard setting. Each crystal was relaxed beforehand in r²SCAN+rVV10 in VASP. The learned potential PET-MAD ranked its faces and endings, and with D3 chose the arrangement, and but for magnetic metals and some other magnets set the film's thinning and inner displacements and each slab's far face, which DFT holds as they are. r²SCAN+rVV10 in our DFT code (PAW, 480 eV, dipole correction) relaxed up to 6 Å on each side of the interface, and the same atoms of each slab alone, for up to three pairs of endings. The values are those of the pair with the highest work of separation less the cost of its two cuts, which is the potential's less what the bare slabs gain in DFT. Band edges are those of the unstrained bulk crystals in HSE06, plus any spin–orbit shift from r²SCAN in VASP, lined up by the atoms' potentials in each slab's middle, and followed to the interface along any field there.", "check_against_measurements": {"summary": "The valence offsets were compared with published measurements on 103 pairs, whatever face was measured, and the conduction offsets on 40, many of them derived from measured gaps. They were 0.91 and 0.93 eV off (root mean square). Half of the valence offsets were within 0.38 eV, but 19 missed by over 1 eV, and the worst by 3.9 eV. Sorted afterwards, those with a face that is said to be made neutral by a partly filled plane, or with a warning of a field, did no better than predicting no change, and those with a gap of over 6 eV were about 1.2 eV off. The work and the dipole are unchecked. About a fifth of the library was added after this comparison: most of its magnets, ordered alloys and semimetals, every crystal of over 24 atoms, and those with Pr, Nd or a noble gas.", "properties": {"valence offset": {"bar": "missed, with a mean error in a change of 0.92 eV, against a bar of 0.35 and 1.76 for predicting no change", "least_change_taken_as_resolved": "0.95 eV"}, "conduction offset": {"bar": "missed, with a mean error in a change of 0.70 eV, against a bar of 0.35 and 1.42 for predicting no change", "least_change_taken_as_resolved": "0.95 eV"}}}, "known_limit": "Our DFT code often warns that a k-mesh, which is shifted off Γ, lacks the crystal's symmetry. For 107 bulk crystals with that warning, the HSE06 gaps were within 0.1 eV of VASP's. Its effect on the slabs is untested.", "warnings": ["Nothing tests how far the two crystals would react in time, or whether this interface could be grown. Other faces, endings or oxygen contents can give very different values."], "caution": "Some of these results are doubtful; see the notes after them.", "substrate": {"formula": "InAs", "space_group": "F-43m", "lattice_lengths_A": [6.088, 6.088, 6.088], "face": "(100)", "cells_in_the_ending": 2, "outer_planes_before_relaxing": "In, As₂ at 1.5 Å", "on_the_relaxed_bare_face": "each element's outermost atom lies at a depth of 0.0 Å for In and 0.2 Å for As", "hse06_gap_eV": 0.29, "r2scan_rvv10_gap_without_spin_orbit_coupling_eV": 0.12, "spin_orbit_coupling_included": true, "bare_ionisation_energy_eV": 4.78, "bare_electron_affinity_eV": 4.49}, "film": {"formula": "LaCuO2", "space_group": "R-3m", "lattice_lengths_A": [3.832, 3.832, 16.906], "face": "(01-12)", "cells_in_the_ending": 1, "outer_planes_before_relaxing": "O, LaCu at 0.7 Å, O at 1.3 Å", "on_the_relaxed_bare_face": "each element's outermost atom lies at a depth of 0.0 Å for O, 0.6 Å for La and 0.6 Å for Cu", "note": "The lattice lengths are the unstrained crystal's, and the bare levels the strained film's.", "hse06_gap_eV": 3.82, "r2scan_rvv10_gap_without_spin_orbit_coupling_eV": 2.72, "spin_orbit_coupling_included": true, "bare_ionisation_energy_eV": 5.42, "bare_electron_affinity_eV": 1.61}, "fit": "5 cells of LaCuO₂(01-12) on 6 of InAs(100), with [01-1-1] along [001], in 111.2 Å² and 216 atoms; the film is strained by +0.6% and −4.7% in the plane and +1.8% along its normal", "values": {"valence_offset_eV": -1.63, "conduction_offset_eV": 1.9, "work_of_separation_J_per_m2": 0.84, "shortest_distance_across_A": 2.2, "interface_dipole_eV": -0.99, "alignment": "straddling (type I), with the lower conduction edge in InAs and the higher valence edge in InAs"}, "standard_errors": {}, "definitions": {"valence_offset_eV": "The film's valence edge less the substrate's.", "conduction_offset_eV": "The film's conduction edge less the substrate's.", "work_of_separation_J_per_m2": "The energy to part the interface into two relaxed slabs, with the film still strained.", "shortest_distance_across_A": "The shortest distance between an atom of the substrate and one of the film.", "interface_dipole_eV": "How far joining raises the film's levels against the substrate's, from where a common vacuum level puts them."}, "search": ["the learned potential PET-MAD, with D3's dispersion, relaxed 32 placings of 2 pairs of endings, and has a work of separation of 0.89 J/m² for this one", "InAs(100) is made neutral by a partly filled outer plane, and ends, before relaxing and in 2 cells of its face, in In, As₂ at 1.5 Å", "LaCuO₂ ends, before relaxing and in one cell of its face, in O, LaCu at 0.7 Å, O at 1.3 Å"], "other_endings": ["in the same DFT with InAs ending in As, In₂ at 1.5 Å, which ranks 0.56 J/m² behind: valence offset −1.54 eV, conduction offset +1.99 eV, dipole −1.65 eV and work of separation 0.63 J/m², with a bare ionisation energy of 5.53 eV for InAs and O–As nearest across (its joined cell's furthest atom, of As, moved 0.97 Å; less sure, for a field in a slab, next to no gap in the joined cell and a rearranged bare slab)"], "bonding": "shortest distance across 2.20 Å (O–In, the film's atom first); contacts within 1.17 times their covalent radii and 0.7 Å of both atoms' shortest: O–In 2.7 per nm² at 2.20–2.25 Å, Cu–In 2.7 per nm² at 2.80–2.92 Å, La–As 6.3 per nm² at 3.28–3.69 Å", "structure": {"cell_A": [[4.305, 4.305, 0.0], [-12.914, 12.914, 0.0], [0.0, 0.0, 53.76]], "symbols": "In As As In In As As In In As As In In As As In In As As In In As As In In As As In In As As In In As As In In As As In In As As In In As As In In As As In In As As In In As As In In As As In In As As In In As As In In As As In In As As In In As As In In As As In In As As In In As As In O La Cu O O La Cu O O La Cu O O La Cu O O La Cu O O La Cu O O La Cu O O La Cu O O La Cu O O La Cu O O La Cu O O La Cu O O La Cu O O La Cu O O La Cu O O La Cu O O La Cu O O La Cu O O La Cu O O La Cu O O La Cu O O La Cu O O La Cu O O La Cu O O La Cu O O La Cu O O La Cu O O La Cu O O La Cu O O La Cu O", "substrate_atoms": 96, "positions_from_the_learned_potential_A": [[-4.3, 4.3, 6.53], [1.82, 4.31, 6.65], [-1.81, 4.31, 6.65], [-2.15, 6.46, 8.25], [-2.15, 2.15, 8.25], [-0.0, 2.15, 9.79], [0.0, 6.46, 9.79], [4.3, 4.3, 11.3], [-0.0, 4.3, 11.3], [2.15, 4.3, 12.82], [-2.15, 4.3, 12.82], [2.15, 2.15, 14.34], [-2.15, 2.15, 14.34], [-0.0, 2.15, 15.86], [0.0, 6.46, 15.86], [-0.0, 8.61, 17.38], [-0.0, 4.3, 17.38], [2.15, 4.3, 18.91], [-2.15, 4.3, 18.91], [2.15, 2.15, 20.43], [2.15, 6.46, 20.43], [-0.0, 2.15, 21.95], [0.0, 6.46, 21.95], [-0.0, 8.61, 23.47], [-0.0, 4.3, 23.47], [2.15, 4.3, 24.96], [-2.14, 4.3, 25.01], [-2.12, 6.44, 26.56], [2.12, 6.43, 26.48], [0.04, 1.67, 27.87], [0.05, 6.57, 28.21], [0.07, 4.05, 28.73], [-8.6, 8.61, 6.53], [-2.49, 8.61, 6.65], [-6.11, 8.61, 6.65], [-6.46, 10.77, 8.25], [-6.46, 6.46, 8.25], [-4.3, 6.45, 9.79], [-4.3, 10.77, 9.79], [-0.0, 8.61, 11.3], [-4.3, 8.61, 11.3], [-2.15, 8.61, 12.82], [-6.46, 8.61, 12.82], [-2.15, 6.46, 14.34], [-2.15, 10.76, 14.34], [-4.3, 6.46, 15.86], [-4.3, 10.76, 15.86], [-4.3, 12.91, 17.38], [-4.3, 8.61, 17.38], [-2.15, 8.61, 18.91], [-6.46, 8.61, 18.91], [-2.15, 6.46, 20.43], [-2.15, 10.76, 20.43], [-4.3, 6.46, 21.95], [-4.3, 10.76, 21.95], [-4.3, 12.91, 23.47], [-4.3, 8.61, 23.47], [-2.16, 8.58, 25.01], [-6.46, 8.68, 25.01], [-6.53, 10.83, 26.58], [-2.21, 10.78, 26.44], [-4.36, 6.13, 27.98], [-4.31, 11.08, 28.11], [-4.5, 8.59, 28.61], [-12.91, 12.91, 6.53], [-6.79, 12.92, 6.65], [-10.42, 12.92, 6.65], [2.15, 2.16, 8.25], [-10.76, 10.76, 8.25], [-8.61, 10.75, 9.79], [-8.61, 15.07, 9.79], [-4.3, 12.91, 11.3], [-8.61, 12.91, 11.3], [-6.46, 12.91, 12.82], [-10.76, 12.91, 12.82], [-6.46, 10.76, 14.34], [-10.76, 10.76, 14.34], [-8.61, 10.76, 15.86], [-8.61, 15.07, 15.86], [4.3, 4.3, 17.38], [-8.61, 12.91, 17.38], [-6.46, 12.91, 18.91], [-10.76, 12.91, 18.91], [-6.46, 10.76, 20.43], [-6.46, 15.07, 20.43], [-8.61, 10.76, 21.95], [-8.61, 15.07, 21.95], [4.3, 4.3, 23.47], [-8.61, 12.91, 23.47], [-6.48, 12.92, 25.0], [-10.73, 12.91, 24.97], [-10.68, 15.07, 26.46], [-6.5, 15.08, 26.49], [-8.72, 10.55, 28.12], [-8.57, 15.47, 28.16], [-8.95, 13.03, 28.81], [-7.01, 14.48, 47.23], [-11.71, 12.36, 46.7], [-8.18, 13.31, 46.58], [0.94, 1.77, 46.02], [-11.77, 12.3, 44.33], [-9.49, 12.01, 43.62], [-8.63, 15.44, 43.61], [-9.8, 14.27, 42.91], [-9.59, 11.89, 41.18], [-9.91, 14.17, 40.48], [-6.47, 15.03, 40.48], [2.69, 3.54, 39.78], [-10.02, 14.05, 38.04], [-7.75, 13.74, 37.34], [-11.2, 12.88, 37.34], [-8.07, 16.02, 36.64], [-7.87, 13.63, 34.88], [-8.16, 15.94, 34.22], [-9.03, 12.49, 34.08], [0.22, 1.01, 33.39], [-8.44, 15.8, 31.84], [-10.56, 10.9, 31.01], [-9.54, 14.48, 31.28], [-10.52, 13.21, 30.4], [3.32, 4.15, 47.23], [-1.38, 2.03, 46.7], [2.15, 2.98, 46.58], [-1.64, 4.35, 46.02], [-1.44, 1.97, 44.33], [0.85, 1.67, 43.62], [1.7, 5.11, 43.61], [0.53, 3.94, 42.91], [0.74, 1.56, 41.18], [0.42, 3.84, 40.48], [3.87, 4.7, 40.48], [0.1, 6.12, 39.78], [0.31, 3.71, 38.04], [2.58, 3.41, 37.34], [-0.87, 2.55, 37.34], [2.26, 5.69, 36.64], [2.47, 3.36, 34.91], [2.26, 5.66, 34.23], [1.36, 2.2, 34.1], [-2.45, 3.55, 33.43], [2.15, 5.39, 31.81], [0.07, 0.83, 31.01], [0.86, 4.22, 31.43], [-0.43, 3.2, 30.72], [0.74, 6.73, 47.23], [-3.96, 4.61, 46.7], [-0.44, 5.56, 46.58], [-4.22, 6.94, 46.02], [-4.02, 4.55, 44.33], [-1.74, 4.26, 43.62], [-0.89, 7.69, 43.61], [-2.05, 6.52, 42.91], [-1.85, 4.14, 41.18], [-2.16, 6.42, 40.48], [1.28, 7.28, 40.48], [-2.48, 8.71, 39.78], [-2.27, 6.3, 38.04], [-0.01, 5.99, 37.34], [-3.45, 5.13, 37.34], [-0.32, 8.28, 36.64], [-0.07, 5.89, 34.87], [-0.38, 8.21, 34.24], [-1.25, 4.74, 34.1], [-5.02, 6.18, 33.49], [-0.65, 8.06, 31.86], [-2.79, 3.29, 31.02], [-1.83, 6.79, 31.46], [-2.93, 5.51, 30.91], [-1.84, 9.31, 47.23], [-6.55, 7.19, 46.7], [-3.02, 8.14, 46.58], [-6.8, 9.52, 46.02], [-6.61, 7.14, 44.33], [-4.32, 6.84, 43.62], [-3.47, 10.27, 43.61], [-4.64, 9.11, 42.91], [-4.43, 6.73, 41.18], [-4.74, 9.01, 40.48], [-1.3, 9.87, 40.48], [-5.06, 11.29, 39.78], [-4.86, 8.88, 38.04], [-2.59, 8.58, 37.34], [-6.03, 7.71, 37.34], [-2.91, 10.86, 36.64], [-2.67, 8.49, 34.92], [-2.99, 10.79, 34.22], [-3.82, 7.34, 34.16], [-7.59, 8.71, 33.44], [-3.13, 10.61, 31.84], [-5.14, 6.01, 31.12], [-4.38, 9.42, 31.34], [-5.56, 8.32, 30.5], [-4.43, 11.89, 47.23], [-9.13, 9.78, 46.7], [-5.6, 10.72, 46.58], [-9.39, 12.1, 46.02], [-9.19, 9.72, 44.33], [-6.9, 9.42, 43.62], [-6.05, 12.86, 43.61], [-7.22, 11.69, 42.91], [-7.01, 9.31, 41.18], [-7.33, 11.59, 40.48], [-3.88, 12.45, 40.48], [-7.64, 13.87, 39.78], [-7.44, 11.46, 38.04], [-5.17, 11.16, 37.34], [-8.62, 10.3, 37.34], [-5.49, 13.44, 36.64], [-5.29, 11.09, 34.9], [-5.52, 13.41, 34.23], [-6.43, 9.93, 34.11], [-10.27, 11.32, 33.41], [-5.78, 13.06, 31.85], [-7.88, 8.53, 30.98], [-7.09, 11.9, 31.59], [-8.33, 10.72, 31.2]], "relaxed_positions_A": [[-4.3, 4.3, 6.53], [1.82, 4.31, 6.65], [-1.81, 4.31, 6.65], [-2.15, 6.46, 8.25], [-2.15, 2.15, 8.25], [-0.0, 2.15, 9.79], [0.0, 6.46, 9.79], [4.3, 4.3, 11.3], [0.0, 4.3, 11.3], [2.15, 4.3, 12.82], [-2.15, 4.3, 12.82], [2.15, 2.15, 14.34], [-2.15, 2.15, 14.34], [0.0, 2.15, 15.86], [0.0, 6.46, 15.86], [0.0, 8.61, 17.38], [0.0, 4.3, 17.38], [2.15, 4.3, 18.91], [-2.15, 4.3, 18.91], [2.15, 2.15, 20.43], [2.15, 6.46, 20.43], [0.0, 2.15, 21.95], [0.0, 6.46, 21.95], [0.0, 8.61, 23.47], [0.0, 4.3, 23.47], [2.14, 4.29, 24.97], [-2.14, 4.3, 25.0], [-2.13, 6.43, 26.56], [2.11, 6.44, 26.49], [0.03, 1.69, 27.88], [0.03, 6.6, 28.21], [0.09, 4.08, 28.74], [-8.6, 8.61, 6.53], [-2.49, 8.61, 6.65], [-6.11, 8.61, 6.65], [-6.46, 10.77, 8.25], [-6.46, 6.46, 8.25], [-4.3, 6.45, 9.79], [-4.3, 10.77, 9.79], [0.0, 8.61, 11.3], [-4.3, 8.61, 11.3], [-2.15, 8.61, 12.82], [-6.46, 8.61, 12.82], [-2.15, 6.46, 14.34], [-2.15, 10.76, 14.34], [-4.3, 6.46, 15.86], [-4.3, 10.76, 15.86], [-4.3, 12.91, 17.38], [-4.3, 8.61, 17.38], [-2.15, 8.61, 18.91], [-6.46, 8.61, 18.91], [-2.15, 6.46, 20.43], [-2.15, 10.76, 20.43], [-4.3, 6.46, 21.95], [-4.3, 10.76, 21.95], [-4.3, 12.91, 23.47], [-4.3, 8.61, 23.47], [-2.16, 8.58, 25.0], [-6.46, 8.67, 25.0], [-6.52, 10.82, 26.58], [-2.21, 10.78, 26.45], [-4.37, 6.11, 27.97], [-4.3, 11.06, 28.13], [-4.47, 8.57, 28.61], [-12.91, 12.91, 6.53], [-6.79, 12.92, 6.65], [-10.42, 12.92, 6.65], [2.15, 2.16, 8.25], [-10.76, 10.76, 8.25], [-8.61, 10.75, 9.79], [-8.61, 15.07, 9.79], [-4.3, 12.91, 11.3], [-8.61, 12.91, 11.3], [-6.46, 12.91, 12.82], [-10.76, 12.91, 12.82], [-6.46, 10.76, 14.34], [-10.76, 10.76, 14.34], [-8.61, 10.76, 15.86], [-8.61, 15.07, 15.86], [4.3, 4.3, 17.38], [-8.61, 12.91, 17.38], [-6.46, 12.91, 18.91], [-10.76, 12.91, 18.91], [-6.46, 10.76, 20.43], [-6.46, 15.07, 20.43], [-8.61, 10.76, 21.95], [-8.61, 15.07, 21.95], [4.3, 4.3, 23.47], [-8.61, 12.91, 23.47], [-6.48, 12.91, 24.99], [-10.74, 12.9, 24.96], [-10.68, 15.05, 26.47], [-6.51, 15.07, 26.49], [-8.72, 10.51, 28.11], [-8.58, 15.42, 28.18], [-8.92, 12.97, 28.87], [-6.97, 14.52, 47.29], [-11.68, 12.4, 46.75], [-8.15, 13.35, 46.64], [0.98, 1.81, 46.08], [-11.74, 12.34, 44.39], [-9.45, 12.04, 43.68], [-8.6, 15.48, 43.67], [-9.77, 14.31, 42.97], [-9.56, 11.93, 41.24], [-9.87, 14.21, 40.54], [-6.43, 15.07, 40.54], [2.72, 3.58, 39.84], [-9.99, 14.08, 38.1], [-7.72, 13.78, 37.4], [-11.16, 12.92, 37.4], [-8.04, 16.06, 36.7], [-7.85, 13.64, 34.91], [-8.14, 15.96, 34.26], [-9.02, 12.51, 34.12], [0.24, 1.03, 33.43], [-8.46, 15.81, 31.88], [-10.57, 10.9, 31.05], [-9.55, 14.51, 31.27], [-10.52, 13.22, 30.43], [3.36, 4.19, 47.29], [-1.35, 2.07, 46.75], [2.18, 3.01, 46.64], [-1.6, 4.39, 46.08], [-1.41, 2.01, 44.39], [0.88, 1.71, 43.68], [1.73, 5.15, 43.67], [0.56, 3.98, 42.97], [0.77, 1.6, 41.24], [0.46, 3.88, 40.54], [3.9, 4.74, 40.54], [0.14, 6.16, 39.84], [0.34, 3.75, 38.1], [2.61, 3.45, 37.4], [-0.83, 2.59, 37.4], [2.29, 5.73, 36.7], [2.48, 3.37, 34.95], [2.27, 5.68, 34.27], [1.37, 2.22, 34.14], [-2.44, 3.57, 33.47], [2.15, 5.37, 31.86], [0.08, 0.85, 31.05], [0.87, 4.22, 31.43], [-0.45, 3.23, 30.74], [0.77, 6.77, 47.29], [-3.93, 4.65, 46.75], [-0.4, 5.6, 46.64], [-4.19, 6.98, 46.08], [-3.99, 4.59, 44.39], [-1.7, 4.3, 43.68], [-0.85, 7.73, 43.67], [-2.02, 6.56, 42.97], [-1.81, 4.18, 41.24], [-2.13, 6.46, 40.54], [1.32, 7.32, 40.54], [-2.44, 8.74, 39.84], [-2.24, 6.34, 38.1], [0.03, 6.03, 37.4], [-3.42, 5.17, 37.4], [-0.29, 8.32, 36.7], [-0.07, 5.89, 34.91], [-0.38, 8.22, 34.27], [-1.23, 4.75, 34.14], [-5.0, 6.19, 33.53], [-0.67, 8.06, 31.89], [-2.79, 3.28, 31.06], [-1.82, 6.78, 31.43], [-2.92, 5.5, 30.9], [-1.81, 9.35, 47.29], [-6.51, 7.23, 46.75], [-2.98, 8.18, 46.64], [-6.77, 9.56, 46.08], [-6.57, 7.17, 44.39], [-4.29, 6.88, 43.68], [-3.43, 10.31, 43.67], [-4.6, 9.15, 42.97], [-4.39, 6.77, 41.24], [-4.71, 9.05, 40.54], [-1.27, 9.91, 40.54], [-5.03, 11.33, 39.84], [-4.82, 8.92, 38.1], [-2.55, 8.62, 37.4], [-6.0, 7.75, 37.4], [-2.87, 10.9, 36.7], [-2.67, 8.51, 34.96], [-2.98, 10.81, 34.26], [-3.82, 7.36, 34.21], [-7.56, 8.74, 33.46], [-3.13, 10.61, 31.87], [-5.13, 6.02, 31.16], [-4.37, 9.43, 31.33], [-5.56, 8.34, 30.51], [-4.39, 11.93, 47.29], [-9.09, 9.82, 46.75], [-5.57, 10.76, 46.64], [-9.35, 12.14, 46.08], [-9.15, 9.76, 44.39], [-6.87, 9.46, 43.68], [-6.02, 12.9, 43.67], [-7.19, 11.73, 42.97], [-6.98, 9.35, 41.24], [-7.29, 11.63, 40.54], [-3.85, 12.49, 40.54], [-7.61, 13.91, 39.84], [-7.41, 11.5, 38.1], [-5.14, 11.2, 37.4], [-8.58, 10.34, 37.4], [-5.46, 13.48, 36.7], [-5.28, 11.1, 34.94], [-5.49, 13.43, 34.27], [-6.41, 9.94, 34.15], [-10.25, 11.35, 33.45], [-5.78, 13.07, 31.9], [-7.87, 8.54, 31.02], [-7.1, 11.94, 31.57], [-8.33, 10.76, 31.19]], "largest_force_eV_per_A": 0.067}, "notes_on_the_results": {"warnings": ["InAs's bare levels, and so the dipole, are those of its partly filled plane, and may be far from a real surface's. So may the line-up, where the crystals hardly bond.", "r²SCAN all but closes InAs's gap, so its edges are less sure.", "Alone, the slab of InAs has rearranged, moving an atom of In by 1.2 Å. Its bare levels are that slab's, and the work is measured against it."]}, "run_times": ["structure search with the learned potential PET-MAD and D3 (216 atoms): 356 s on 16 vCPUs (AMD EPYC).", "r²SCAN+rVV10 potentials and edges of a bulk crystal in our DFT code, 2 runs (2 to 4 atoms): 4 to 9 s each on 16 vCPUs (AMD EPYC, Intel Xeon).", "HSE06 band edges of a bulk crystal in our DFT code, 2 runs (2 to 4 atoms): 6 to 7 s each on 16 vCPUs (AMD EPYC).", "r²SCAN+rVV10 relaxation of a slab in our DFT code, 2 runs (216 atoms): 766 to 1,124 s each on 60 vCPUs (AMD EPYC, Intel Xeon).", "r²SCAN+rVV10 single point of a slab in our DFT code, 2 runs (216 atoms): 247 to 313 s each on 60 vCPUs (AMD EPYC, Intel Xeon).", "r²SCAN+rVV10 relaxation of a slab in our DFT code, 3 runs (96 to 120 atoms): 374 to 547 s each on 16 vCPUs (AMD EPYC, Intel Xeon).", "r²SCAN+rVV10 single point of a slab in our DFT code, 3 runs (96 to 120 atoms): 120 to 192 s each on 16 vCPUs (AMD EPYC, Intel Xeon)."]}